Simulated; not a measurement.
{"formula": "Sc3MgIr8", "space_group": "P3m1", "property": "plasma frequency and Fermi velocity", "method": {"name": "r²SCAN", "program": "The DFT code and BoltzTraP2 26.3.1", "known_error": "In our tests on 28 metals, its plasma frequencies missed the measured ones by 13% in the median and were mostly too high, most of all in the magnets Fe and FeSn, at 1.7 and 2.6 times the measured."}, "notes": ["BoltzTraP2 interpolated the bands from 357 irreducible k-points. The sums over the Fermi surface are at 300 K, without spin–orbit coupling. The plasma frequency is Drude's, unscreened. All electrons are taken to have one mean free path λ, which isn't calculated. Correlations that make electrons heavier are left out."], "structure": {"cell": {"a": 5.191, "c": 8.451}, "sites": [["Sc", "1a", 0, 0, 0], ["Sc", "1a", 0, 0, 0.366], ["Sc", "1b", "1/3", "2/3", 0.5167], ["Mg", "1b", "1/3", "2/3", 0.8753], ["Ir", "1c", "2/3", "1/3", 0.4352], ["Ir", "1c", "2/3", "1/3", 0.9355], ["Ir", "3d", 0.4953, 0.5047, 0.187], ["Ir", "3d", 0.8373, 0.1627, 0.6861]], "relaxed_in": "r²SCAN", "starting_structure": "a guess, made by putting other elements into another crystal's structure, and relaxing or resizing it with learned potentials"}, "values": {"plasma_frequency_eV": 2.34, "rms_fermi_velocity_1e5_m_per_s": 2.97, "resistivity_times_mean_free_path_1e-16_ohm_m2": 29.1, "lowest_plasma_frequency_eV": 2.22, "highest_plasma_frequency_eV": 2.39, "resistivity_times_mean_free_path_along_best_axis_1e-16_ohm_m2": 28.1, "resistivity_times_mean_free_path_along_worst_axis_1e-16_ohm_m2": 31.5}, "ground_state": {"method": "r²SCAN", "program": "dft", "energy_above_hull_meV_per_atom": 0, "magnetic_order": "none"}, "notes_on_the_results": {"notes": ["The plasma frequency is 2.39 eV in the ab plane and 2.22 along c, with a root mean square of 2.34. On their own k-mesh, these sums have 0.39 states per eV and atom at the Fermi level.", "The resistivity times λ is 28.1 × 10⁻¹⁶ Ω m² in the ab plane and 31.5 along c, with a harmonic mean of 29.1.", "The remaining notes are on the crystal's structure and ground state.", "Spin–orbit coupling takes the ground state's density of states at the Fermi level from 0.42 to 0.54 per eV per atom."]}, "run_times": {"this_property": ["r²SCAN single point with band energies, 5 runs (12 atoms, 288 k-points): from 9 s (bands at 54 k-points) to 41 s (bands at 320 k-points) on 16 vCPUs (AMD EPYC), summing to 2.2 min.", "BoltzTraP2, band interpolation and Boltzmann transport, 3 runs (12 atoms, 10 bands): from 3 s (54 irreducible k-points) to 5 s (147 irreducible k-points) on 4 vCPUs (AMD EPYC), summing to 12 s.", "Together these used 36 vCPU-minutes."]}}